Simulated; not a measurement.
{"material": "P-6m2 TaN(10-10) on P-62m SrAs(10-10)", "family": "metals on semiconductors and insulators", "design": {"substrate": "SrAs", "film": "TaN P-6m2", "fit": 1}, "method": "One abrupt interface between two stoichiometric slabs in vacuum, at 0 K, with the film strained to the substrate. Indices are on the axes of each space group's standard setting. Each crystal was relaxed beforehand in r²SCAN+rVV10 in VASP. The learned potential PET-MAD ranked its faces and endings, and with D3 chose the arrangement, and but for magnetic metals and some other magnets set the film's thinning and inner displacements and each slab's far face, which DFT holds as they are. r²SCAN+rVV10 in our DFT code (PAW, 480 eV, dipole correction) relaxed up to 6 Å on each side of the interface, and the same atoms of each slab alone, for up to three pairs of endings. The values are those of the pair with the highest work of separation less the cost of its two cuts, which is the potential's less what the bare slabs gain in DFT. Band edges are those of the unstrained bulk crystals in HSE06, plus any spin–orbit shift from r²SCAN in VASP, lined up by the atoms' potentials in each slab's middle, and followed to the interface along any field there.", "check_against_measurements": {"summary": "The barriers were compared with published measurements on 249 pairs, whatever face was measured and with a pair's two barriers related by its measured gap, and were 0.45 eV off for electrons and 0.53 for holes (root mean square), with the largest misses on wide gaps. Their differences between two substrates under one metal beat predicting none, though for electrons only narrowly without the gaps of over 5 eV, but those between two metals on one substrate didn't: they were 0.44 eV off against 0.38, though 70% of those measured at 0.2 eV or more had the right sign. The works were compared with those of 62 pairs, mostly from liquid drops on ceramics or glass and then raised by 28% (the median by which the solid metals' calculated surface energies exceed their liquids' measured surface tensions), and were 0.76 J/m² too high on average, most of all on nitrides, SiC and diamond, and their differences were worse than predicting none (1.04 against 0.54 J/m²). The dipole is unchecked. Where two metals' barriers were calculated to differ by 0.65 eV or more, the measured difference was typically a third of that, so a ranking of metals is the calculation's, and may not hold in real contacts. The 25 electron barriers that were calculated at 0.6 eV or less, with 1.5 eV or more for holes, were 0.5 eV too low on average. About a fifth of the library was added after this comparison: most of its magnets, ordered alloys and semimetals, every crystal of over 24 atoms, and those with Pr, Nd or a noble gas. Eleven electron barriers with those metals, seven of them Cr's, were then 0.77 eV off, or 0.43 without Cr on BN, which was 2.2 eV too low. Three more were stopped unfinished.", "properties": {"electron barrier": {"bar": "missed, with an error in a change of substrate of 0.63 eV, against a bar of 0.40 and 1.31 for predicting no change", "least_change_taken_as_resolved": "0.65 eV"}, "hole barrier": {"bar": "missed, with an error in a change of substrate of 0.80 eV, against a bar of 0.40 and 1.71 for predicting no change", "least_change_taken_as_resolved": "0.8 eV"}}, "failed": {"a barrier's change between two metals on one substrate": "an error of 0.44 eV, against a bar of 0.40 and 0.38 for predicting no change", "work of separation": "an error in a change of 1.04 J/m², against a bar of 0.45 and 0.54 for predicting no change"}}, "known_limit": "Against measurements of liquid metals on crystals with a gap, this method's works of separation did worse than predicting no change. They are those of ideal, clean faces, and can be many times the measured ones, above all on diamond, SiC and nitrides.", "warnings": ["Nothing tests how far the two crystals would react in time, or whether this interface could be grown. Other faces, endings or oxygen contents can give very different values."], "caution": "Some of these results are doubtful; see the notes after them.", "substrate": {"formula": "SrAs", "space_group": "P-62m", "lattice_lengths_A": [8.263, 8.263, 6.242], "face": "(10-10)", "cells_in_the_ending": 1, "outer_planes_before_relaxing": "SrAs₂, Sr at 0.3 Å, Sr₂As₂ at 2.5 Å", "on_the_relaxed_bare_face": "each element's outermost atom lies at a depth of 0.0 Å for Sr and 0.0 Å for As", "hse06_gap_eV": 0.57, "r2scan_rvv10_gap_without_spin_orbit_coupling_eV": 0.3, "spin_orbit_coupling_included": true, "bare_ionisation_energy_eV": 3.29, "bare_electron_affinity_eV": 2.72}, "film": {"formula": "TaN", "space_group": "P-6m2", "lattice_lengths_A": [2.931, 2.931, 2.881], "face": "(10-10)", "cells_in_the_ending": 1, "outer_planes_before_relaxing": "N, Ta at 0.8 Å, N at 2.5 Å", "on_the_relaxed_bare_face": "each element's outermost atom lies at a depth of 0.0 Å for N and 0.6 Å for Ta", "note": "The lattice lengths are the unstrained crystal's, and the bare levels the strained film's.", "bare_work_function_eV": 5.42}, "fit": "12 cells of TaN(10-10) on 2 of SrAs(10-10), with [1-21-3] along [1-210], in 103.2 Å² and 216 atoms; the film is strained by +1.8% and +0.0% in the plane and −0.1% along its normal", "values": {"electron_barrier_eV": 0.09, "hole_barrier_eV": 0.48, "work_of_separation_J_per_m2": 1.24, "shortest_distance_across_A": 1.98, "interface_dipole_eV": 2.6}, "standard_errors": {}, "definitions": {"electron_barrier_eV": "The substrate's conduction edge less the Fermi level.", "hole_barrier_eV": "The Fermi level less the substrate's valence edge.", "work_of_separation_J_per_m2": "The energy to part the interface into two relaxed slabs, with the film still strained.", "shortest_distance_across_A": "The shortest distance between an atom of the substrate and one of the film.", "interface_dipole_eV": "How far joining raises the film's levels against the substrate's, from where a common vacuum level puts them."}, "search": ["the learned potential PET-MAD, with D3's dispersion, relaxed 32 placings, and has a work of separation of 1.19 J/m² for this one", "SrAs ends, before relaxing and in one cell of its face, in SrAs₂, Sr at 0.3 Å, Sr₂As₂ at 2.5 Å", "TaN ends, before relaxing and in one cell of its face, in N, Ta at 0.8 Å, N at 2.5 Å"], "other_endings": [], "bonding": "shortest distance across 1.98 Å (N–As, the film's atom first); contacts within 1.17 times their covalent radii and 0.7 Å of both atoms' shortest: N–As 1.0 per nm² at 1.98 Å, N–Sr 6.8 per nm² at 2.49–3.02 Å, Ta–Sr 1.9 per nm² at 3.09–3.40 Å, Ta–As 1.9 per nm² at 3.09–3.14 Å", "structure": {"cell_A": [[0.0, 8.263, 0.0], [-12.484, 0.0, 0.0], [0.0, 0.0, 53.76]], "symbols": "Sr As As Sr Sr Sr As As Sr As As Sr Sr As As Sr Sr Sr As As Sr As As Sr Sr As As Sr Sr Sr As As Sr As As Sr Sr As As Sr Sr Sr As As Sr As As Sr Sr As As Sr Sr Sr As As Sr As As Sr Sr As As Sr Sr Sr As As Sr As As Sr Sr As As Sr Sr Sr As As Sr As As Sr Sr As As Sr Sr Sr As As Sr As As Sr Ta N Ta N Ta N Ta N Ta N Ta N Ta N Ta N Ta N Ta N Ta N Ta N Ta N Ta N Ta N Ta N Ta N Ta N Ta N Ta N Ta N Ta N Ta N Ta N Ta N Ta N Ta N Ta N Ta N Ta N Ta N Ta N Ta N Ta N Ta N Ta N Ta N Ta N Ta N Ta N Ta N Ta N Ta N Ta N Ta N Ta N Ta N Ta N Ta N Ta N Ta N Ta N Ta N Ta N Ta N Ta N Ta N Ta N Ta N Ta N", "substrate_atoms": 96, "positions_from_the_learned_potential_A": [[-3.12, 2.33, 7.21], [-1.25, 0.03, 7.3], [-5.0, 0.03, 7.3], [-6.24, 5.6, 7.44], [-6.25, 1.59, 9.65], [-3.12, 7.09, 9.59], [-1.86, 4.14, 9.49], [-4.38, 4.14, 9.49], [-6.24, 5.41, 11.8], [-1.28, 0.0, 11.97], [-4.97, 0.0, 11.97], [-3.12, 2.66, 12.12], [-3.12, 6.8, 14.2], [-1.28, 4.13, 14.35], [-4.97, 4.13, 14.35], [-6.24, 1.28, 14.52], [-6.24, 5.7, 16.74], [-3.12, 2.93, 16.74], [-1.88, 0.0, 16.74], [-4.37, 0.0, 16.74], [-6.24, 1.28, 18.96], [-1.28, 4.13, 19.12], [-4.97, 4.13, 19.12], [-3.12, 6.8, 19.28], [-3.12, 2.66, 21.35], [-1.28, 8.26, 21.51], [-4.97, 8.26, 21.51], [-6.24, 5.41, 21.67], [-6.24, 1.57, 23.89], [-3.12, 7.06, 23.89], [-1.88, 4.13, 23.89], [-4.37, 4.13, 23.89], [-6.24, 5.41, 26.11], [-1.28, 0.0, 26.28], [-4.97, 0.0, 26.28], [-3.12, 2.66, 26.43], [-3.12, 6.8, 28.51], [-1.28, 4.13, 28.66], [-4.97, 4.13, 28.66], [-6.24, 1.28, 28.83], [-6.28, 5.82, 30.87], [-3.13, 2.86, 30.97], [-1.86, 8.24, 31.06], [-4.37, 0.02, 31.01], [-6.24, 1.27, 33.37], [-1.26, 3.99, 33.65], [-5.01, 4.04, 32.91], [-3.25, 6.56, 33.33], [-9.36, 2.33, 7.21], [-7.5, 0.03, 7.3], [-11.24, 0.03, 7.3], [-12.48, 5.6, 7.44], [-0.0, 1.59, 9.65], [-9.36, 7.09, 9.59], [-8.11, 4.14, 9.49], [-10.62, 4.14, 9.49], [0.0, 5.41, 11.8], [-7.52, 0.0, 11.97], [-11.21, 0.0, 11.97], [-9.36, 2.66, 12.12], [-9.36, 6.8, 14.2], [-7.52, 4.13, 14.35], [-11.21, 4.13, 14.35], [0.0, 1.28, 14.52], [0.0, 5.7, 16.74], [-9.36, 2.93, 16.74], [-8.12, 0.0, 16.74], [-10.61, 0.0, 16.74], [0.0, 1.28, 18.96], [-7.52, 4.13, 19.12], [-11.21, 4.13, 19.12], [-9.36, 6.8, 19.28], [-9.36, 2.66, 21.35], [-7.52, 8.26, 21.51], [-11.21, 8.26, 21.51], [0.0, 5.41, 21.67], [0.0, 1.57, 23.89], [-9.36, 7.06, 23.89], [-8.12, 4.13, 23.89], [-10.61, 4.13, 23.89], [0.0, 5.41, 26.11], [-7.52, 0.0, 26.28], [-11.21, 0.0, 26.28], [-9.36, 2.66, 26.43], [-9.36, 6.8, 28.51], [-7.52, 4.13, 28.66], [-11.21, 4.13, 28.66], [0.0, 1.28, 28.83], [-12.47, 5.76, 30.98], [-9.36, 2.9, 31.06], [-8.12, 0.02, 31.1], [-10.61, 8.24, 31.08], [-12.43, 1.13, 33.39], [-7.39, 4.13, 33.25], [-11.35, 4.06, 33.28], [-9.31, 6.57, 33.52], [-5.34, 2.07, 46.55], [-5.34, 0.01, 45.74], [-4.3, 1.04, 44.06], [-4.3, 7.23, 43.21], [-5.34, 2.07, 41.53], [-5.33, 0.0, 40.69], [-4.29, 1.03, 39.0], [-4.3, 7.23, 38.17], [-3.27, 0.04, 36.44], [-5.33, 0.01, 35.72], [-7.42, 4.14, 46.55], [-7.42, 2.07, 45.74], [-6.38, 3.1, 44.06], [-6.38, 1.04, 43.21], [-7.42, 4.13, 41.53], [-7.41, 2.07, 40.69], [-6.38, 3.11, 38.99], [-6.36, 1.04, 38.19], [-5.33, 2.08, 36.49], [-7.38, 2.0, 35.75], [-5.34, 6.2, 46.55], [-5.34, 4.14, 45.74], [-4.3, 5.17, 44.06], [-4.3, 3.1, 43.21], [-5.34, 6.2, 41.53], [-5.33, 4.13, 40.69], [-4.29, 5.17, 38.99], [-4.29, 3.11, 38.19], [-3.31, 4.13, 36.41], [-5.32, 4.14, 35.82], [-7.42, 0.01, 46.55], [-7.42, 6.2, 45.74], [-6.38, 7.23, 44.06], [-6.38, 5.17, 43.21], [-7.42, 0.0, 41.53], [-7.41, 6.2, 40.69], [-6.37, 7.23, 39.0], [-6.37, 5.18, 38.18], [-5.35, 6.21, 36.45], [-7.44, 6.25, 35.77], [-9.5, 2.07, 46.55], [-9.5, 0.01, 45.74], [-8.46, 1.04, 44.06], [-8.46, 7.23, 43.21], [-9.5, 2.07, 41.53], [-9.5, 0.0, 40.69], [-8.45, 1.04, 39.0], [-8.45, 7.23, 38.2], [-7.41, 8.25, 36.45], [-9.49, 8.23, 35.75], [-11.58, 4.14, 46.55], [-11.58, 2.07, 45.74], [-10.54, 3.1, 44.06], [-10.54, 1.04, 43.21], [-11.58, 4.13, 41.53], [-11.58, 2.07, 40.69], [-10.54, 3.1, 38.97], [-10.52, 1.04, 38.16], [-9.48, 2.05, 36.41], [-11.58, 2.0, 35.74], [-9.5, 6.2, 46.55], [-9.5, 4.14, 45.74], [-8.46, 5.17, 44.06], [-8.46, 3.1, 43.21], [-9.5, 6.2, 41.53], [-9.5, 4.13, 40.69], [-8.45, 5.15, 38.99], [-8.46, 3.08, 38.15], [-7.41, 4.14, 36.2], [-9.47, 4.14, 35.77], [-11.58, 0.01, 46.55], [-11.58, 6.2, 45.74], [-10.54, 7.23, 44.06], [-10.54, 5.17, 43.21], [-11.58, 0.0, 41.53], [-11.58, 6.2, 40.69], [-10.54, 7.23, 39.01], [-10.54, 5.15, 38.18], [-9.49, 6.19, 36.54], [-11.55, 6.24, 35.77], [-1.17, 2.07, 46.55], [-1.18, 0.01, 45.74], [-0.13, 1.04, 44.06], [-0.14, 7.23, 43.21], [-1.17, 2.07, 41.53], [-1.17, 0.0, 40.69], [-0.13, 1.04, 38.99], [-0.14, 7.22, 38.17], [-11.55, 8.24, 36.46], [-1.17, 0.01, 35.71], [-3.25, 4.14, 46.55], [-3.26, 2.07, 45.74], [-2.22, 3.1, 44.06], [-2.22, 1.04, 43.21], [-3.25, 4.13, 41.53], [-3.25, 2.07, 40.69], [-2.2, 3.1, 38.98], [-2.2, 1.03, 38.17], [-1.19, 2.04, 36.43], [-3.27, 2.06, 35.8], [-1.17, 6.2, 46.55], [-1.18, 4.14, 45.74], [-0.13, 5.17, 44.06], [-0.14, 3.1, 43.21], [-1.17, 6.2, 41.53], [-1.17, 4.13, 40.69], [-0.13, 5.16, 38.97], [-0.13, 3.1, 38.13], [-11.51, 4.13, 36.24], [-1.22, 4.15, 35.63], [-3.25, 0.01, 46.55], [-3.26, 6.2, 45.74], [-2.22, 7.23, 44.06], [-2.22, 5.17, 43.21], [-3.25, 0.0, 41.53], [-3.25, 6.2, 40.69], [-2.21, 7.23, 38.99], [-2.2, 5.16, 38.14], [-1.16, 6.24, 36.41], [-3.26, 6.22, 35.77]], "relaxed_positions_A": [[-3.12, 2.33, 7.21], [-1.25, 0.03, 7.3], [-5.0, 0.03, 7.3], [-6.24, 5.6, 7.44], [-6.25, 1.59, 9.65], [-3.12, 7.09, 9.59], [-1.86, 4.14, 9.49], [-4.38, 4.14, 9.49], [-6.24, 5.41, 11.8], [-1.28, 0.0, 11.97], [-4.97, 0.0, 11.97], [-3.12, 2.66, 12.12], [-3.12, 6.8, 14.2], [-1.28, 4.13, 14.35], [-4.97, 4.13, 14.35], [-6.24, 1.28, 14.52], [-6.24, 5.7, 16.74], [-3.12, 2.93, 16.74], [-1.88, 0.0, 16.74], [-4.37, 0.0, 16.74], [-6.24, 1.28, 18.96], [-1.28, 4.13, 19.12], [-4.97, 4.13, 19.12], [-3.12, 6.8, 19.28], [-3.12, 2.66, 21.35], [-1.28, 8.26, 21.51], [-4.97, 8.26, 21.51], [-6.24, 5.41, 21.67], [-6.24, 1.57, 23.89], [-3.12, 7.06, 23.89], [-1.88, 4.13, 23.89], [-4.37, 4.13, 23.89], [-6.24, 5.41, 26.11], [-1.28, 0.0, 26.28], [-4.97, 0.0, 26.28], [-3.12, 2.66, 26.43], [-3.12, 6.8, 28.51], [-1.28, 4.13, 28.66], [-4.97, 4.13, 28.66], [-6.24, 1.28, 28.83], [-6.27, 5.78, 30.91], [-3.12, 2.86, 31.03], [-1.86, 8.25, 31.07], [-4.38, 0.02, 31.01], [-6.3, 1.28, 33.36], [-1.23, 4.04, 33.75], [-4.98, 4.04, 33.03], [-3.24, 6.6, 33.35], [-9.36, 2.33, 7.21], [-7.5, 0.03, 7.3], [-11.24, 0.03, 7.3], [-12.48, 5.6, 7.44], [-0.0, 1.59, 9.65], [-9.36, 7.09, 9.59], [-8.11, 4.14, 9.49], [-10.62, 4.14, 9.49], [0.0, 5.41, 11.8], [-7.52, 0.0, 11.97], [-11.21, 0.0, 11.97], [-9.36, 2.66, 12.12], [-9.36, 6.8, 14.2], [-7.52, 4.13, 14.35], [-11.21, 4.13, 14.35], [0.0, 1.28, 14.52], [0.0, 5.7, 16.74], [-9.36, 2.93, 16.74], [-8.12, 0.0, 16.74], [-10.61, 0.0, 16.74], [0.0, 1.28, 18.96], [-7.52, 4.13, 19.12], [-11.21, 4.13, 19.12], [-9.36, 6.8, 19.28], [-9.36, 2.66, 21.35], [-7.52, 8.26, 21.51], [-11.21, 8.26, 21.51], [0.0, 5.41, 21.67], [0.0, 1.57, 23.89], [-9.36, 7.06, 23.89], [-8.12, 4.13, 23.89], [-10.61, 4.13, 23.89], [0.0, 5.41, 26.11], [-7.52, 0.0, 26.28], [-11.21, 0.0, 26.28], [-9.36, 2.66, 26.43], [-9.36, 6.8, 28.51], [-7.52, 4.13, 28.66], [-11.21, 4.13, 28.66], [0.0, 1.28, 28.83], [-12.47, 5.74, 30.99], [-9.37, 2.9, 31.09], [-8.13, -0.0, 31.09], [-10.62, 8.23, 31.07], [-12.4, 1.16, 33.41], [-7.39, 4.11, 33.27], [-11.34, 4.03, 33.22], [-9.34, 6.53, 33.51], [-5.33, 2.08, 46.59], [-5.33, 0.02, 45.78], [-4.29, 1.05, 44.1], [-4.29, 7.24, 43.25], [-5.33, 2.08, 41.57], [-5.33, 0.01, 40.73], [-4.28, 1.04, 39.04], [-4.29, 7.24, 38.19], [-3.26, 0.04, 36.5], [-5.32, 0.02, 35.75], [-7.41, 4.15, 46.59], [-7.41, 2.08, 45.78], [-6.37, 3.11, 44.1], [-6.37, 1.05, 43.25], [-7.41, 4.14, 41.57], [-7.41, 2.08, 40.73], [-6.37, 3.12, 39.03], [-6.36, 1.05, 38.21], [-5.33, 2.09, 36.52], [-7.38, 2.01, 35.8], [-5.33, 6.21, 46.59], [-5.33, 4.15, 45.78], [-4.29, 5.18, 44.1], [-4.29, 3.11, 43.25], [-5.33, 6.21, 41.57], [-5.33, 4.14, 40.73], [-4.29, 5.18, 39.03], [-4.29, 3.11, 38.22], [-3.3, 4.14, 36.47], [-5.32, 4.16, 35.92], [-7.41, 0.02, 46.59], [-7.41, 6.21, 45.78], [-6.37, 7.24, 44.1], [-6.37, 5.18, 43.25], [-7.41, 0.01, 41.57], [-7.41, 6.21, 40.73], [-6.36, 7.24, 39.04], [-6.36, 5.19, 38.2], [-5.35, 6.21, 36.49], [-7.43, 6.25, 35.83], [-9.49, 2.08, 46.59], [-9.49, 0.02, 45.78], [-8.45, 1.05, 44.1], [-8.45, 7.24, 43.25], [-9.49, 2.08, 41.57], [-9.49, 0.01, 40.73], [-8.45, 1.05, 39.04], [-8.45, 7.24, 38.23], [-7.41, 8.27, 36.51], [-9.48, 8.24, 35.79], [-11.57, 4.15, 46.59], [-11.57, 2.08, 45.78], [-10.53, 3.11, 44.1], [-10.53, 1.05, 43.25], [-11.57, 4.14, 41.57], [-11.57, 2.08, 40.73], [-10.53, 3.11, 39.02], [-10.52, 1.05, 38.19], [-9.48, 2.07, 36.45], [-11.59, 2.01, 35.8], [-9.49, 6.21, 46.59], [-9.49, 4.15, 45.78], [-8.45, 5.18, 44.1], [-8.45, 3.11, 43.25], [-9.49, 6.21, 41.57], [-9.49, 4.14, 40.73], [-8.44, 5.16, 39.04], [-8.46, 3.09, 38.18], [-7.41, 4.15, 36.36], [-9.48, 4.18, 35.86], [-11.57, 0.02, 46.59], [-11.57, 6.21, 45.78], [-10.53, 7.24, 44.1], [-10.53, 5.18, 43.25], [-11.57, 0.01, 41.57], [-11.57, 6.21, 40.73], [-10.53, 7.24, 39.05], [-10.53, 5.17, 38.21], [-9.48, 6.19, 36.58], [-11.52, 6.25, 35.82], [-1.17, 2.08, 46.59], [-1.17, 0.02, 45.78], [-0.13, 1.05, 44.1], [-0.13, 7.24, 43.25], [-1.17, 2.08, 41.57], [-1.16, 0.01, 40.73], [-0.13, 1.05, 39.03], [-0.13, 7.23, 38.19], [-11.54, 8.26, 36.51], [-1.17, 0.02, 35.75], [-3.25, 4.15, 46.59], [-3.25, 2.08, 45.78], [-2.21, 3.11, 44.1], [-2.21, 1.05, 43.25], [-3.25, 4.14, 41.57], [-3.25, 2.08, 40.73], [-2.2, 3.11, 39.03], [-2.2, 1.04, 38.19], [-1.18, 2.06, 36.48], [-3.27, 2.07, 35.86], [-1.17, 6.21, 46.59], [-1.17, 4.15, 45.78], [-0.13, 5.18, 44.1], [-0.13, 3.11, 43.25], [-1.17, 6.21, 41.57], [-1.16, 4.14, 40.73], [-0.12, 5.17, 39.01], [-0.13, 3.11, 38.16], [-11.51, 4.14, 36.36], [-1.19, 4.15, 35.73], [-3.25, 0.02, 46.59], [-3.25, 6.21, 45.78], [-2.21, 7.24, 44.1], [-2.21, 5.18, 43.25], [-3.25, 0.01, 41.57], [-3.25, 6.21, 40.73], [-2.2, 7.24, 39.03], [-2.2, 5.17, 38.17], [-1.15, 6.24, 36.46], [-3.25, 6.22, 35.81]], "largest_force_eV_per_A": 0.057}, "notes_on_the_results": {"warnings": ["Alone, the slab of SrAs has states deep in its gap, as a face that isn't fully reconstructed does. Its bare levels, the dipole and the work may therefore be far from a real surface's, and so may the line-up where the crystals hardly bond."]}, "run_times": ["structure search with the learned potential PET-MAD and D3 (216 atoms): 599 s on 16 vCPUs (AMD EPYC).", "r²SCAN+rVV10 potentials and edges of a bulk crystal in our DFT code (12 atoms): 8 s on 16 vCPUs (AMD EPYC).", "HSE06 band edges of a bulk crystal in our DFT code (12 atoms): 22 s on 16 vCPUs (AMD EPYC).", "r²SCAN+rVV10 relaxation of a slab in our DFT code, 3 runs (96 to 216 atoms): 82 to 1,263 s each on 16 vCPUs (AMD EPYC, Intel Xeon).", "r²SCAN+rVV10 single point of a slab in our DFT code (216 atoms): 575 s on 60 vCPUs (Intel Xeon).", "r²SCAN+rVV10 single point of a slab in our DFT code, 2 runs (96 to 120 atoms): 143 to 159 s each on 16 vCPUs (AMD EPYC)."]}